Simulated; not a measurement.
{"material": "P-4m2 AlGaAs₂(100) [zincblende (110)] on I4/mmm La₂O₂Te(101)", "family": "junctions of semiconductors and insulators", "design": {"substrate": "La2O2Te", "film": "AlGaAs2", "fit": 1}, "method": "One abrupt interface between two stoichiometric slabs in vacuum, at 0 K, with the film strained to the substrate. Indices are on the axes of each space group's standard setting. Each crystal was relaxed beforehand in r²SCAN+rVV10 in VASP. The learned potential PET-MAD ranked its faces and endings, and with D3 chose the arrangement, and but for magnetic metals and some other magnets set the film's thinning and inner displacements and each slab's far face, which DFT holds as they are. r²SCAN+rVV10 in our DFT code (PAW, 480 eV, dipole correction) relaxed up to 6 Å on each side of the interface, and the same atoms of each slab alone, for up to three pairs of endings. The values are those of the pair with the highest work of separation less the cost of its two cuts, which is the potential's less what the bare slabs gain in DFT. Band edges are those of the unstrained bulk crystals in HSE06, plus any spin–orbit shift from r²SCAN in VASP, lined up by the atoms' potentials in each slab's middle, and followed to the interface along any field there.", "check_against_measurements": {"summary": "The valence offsets were compared with published measurements on 103 pairs, whatever face was measured, and the conduction offsets on 40, many of them derived from measured gaps. They were 0.91 and 0.93 eV off (root mean square). Half of the valence offsets were within 0.38 eV, but 19 missed by over 1 eV, and the worst by 3.9 eV. Sorted afterwards, those with a face that is said to be made neutral by a partly filled plane, or with a warning of a field, did no better than predicting no change, and those with a gap of over 6 eV were about 1.2 eV off. The work and the dipole are unchecked. About a fifth of the library was added after this comparison: most of its magnets, ordered alloys and semimetals, every crystal of over 24 atoms, and those with Pr, Nd or a noble gas.", "properties": {"valence offset": {"bar": "missed, with a mean error in a change of 0.92 eV, against a bar of 0.35 and 1.76 for predicting no change", "least_change_taken_as_resolved": "0.95 eV"}, "conduction offset": {"bar": "missed, with a mean error in a change of 0.70 eV, against a bar of 0.35 and 1.42 for predicting no change", "least_change_taken_as_resolved": "0.95 eV"}}}, "warnings": ["AlGaAs₂ is a small ordered cell, which stands for a crystal whose mixed atoms are usually disordered. Its gap and band edges may differ from a random one's by a few tenths of an eV.", "Nothing tests whether the two crystals would react, or whether this interface could be grown. Other faces, endings or oxygen contents can give very different values."], "caution": "Some of these results are doubtful; see the notes after them.", "substrate": {"formula": "La2O2Te", "space_group": "I4/mmm", "lattice_lengths_A": [4.113, 4.113, 13.07], "face": "(101)", "cells_in_the_ending": 1, "outer_planes_before_relaxing": "La, O at 0.4 Å, Te at 1.3 Å, O at 2.3 Å", "hse06_gap_eV": 2.62, "r2scan_rvv10_gap_without_spin_orbit_coupling_eV": 2.46, "spin_orbit_coupling_included": true, "bare_ionisation_energy_eV": 2.98, "bare_electron_affinity_eV": 0.37}, "film": {"formula": "AlGaAs2", "space_group": "P-4m2", "lattice_lengths_A": [3.996, 3.996, 5.672], "face": "(100)", "cells_in_the_ending": 1, "outer_planes_before_relaxing": "AlAs, GaAs at 2.0 Å", "note": "The lattice lengths are the unstrained crystal's, and the bare levels the strained film's.", "hse06_gap_eV": 1.75, "r2scan_rvv10_gap_without_spin_orbit_coupling_eV": 1.46, "spin_orbit_coupling_included": true, "bare_ionisation_energy_eV": 5.4, "bare_electron_affinity_eV": 3.65}, "fit": "5 cells of AlGaAs₂(100) on 4 of La₂O₂Te(101), with [01-1] along [1-1-1], in 112.7 Å² and 220 atoms; the film is strained by +3.1% and −3.5% in the plane and +0.1% along its normal", "values": {"valence_offset_eV": -1.21, "conduction_offset_eV": -2.07, "work_of_separation_J_per_m2": 0.38, "shortest_distance_across_A": 3.13, "interface_dipole_eV": 1.21, "alignment": "staggered (type II), with the lower conduction edge in AlGaAs₂ and the higher valence edge in La₂O₂Te"}, "standard_errors": {"work_of_separation_J_per_m2": 0.01, "valence_offset_eV": 0.01, "conduction_offset_eV": 0.01, "interface_dipole_eV": 0.04, "shortest_distance_across_A": 0.01}, "definitions": {"valence_offset_eV": "The film's valence edge less the substrate's.", "conduction_offset_eV": "The film's conduction edge less the substrate's.", "work_of_separation_J_per_m2": "The energy to part the interface into two relaxed slabs, with the film still strained.", "shortest_distance_across_A": "The shortest distance between an atom of the substrate and one of the film.", "interface_dipole_eV": "How far joining raises the film's levels against the substrate's, from where a common vacuum level puts them.", "standard_errors": "Rough allowances for tied endings, a field in a slab, charge in r²SCAN's bands or a semimetal's gap on the k-mesh. They aren't statistical, and leave out the method's own error."}, "search": ["the learned potential PET-MAD, with D3's dispersion, relaxed 32 placings of 2 pairs of endings, and has a work of separation of 0.46 J/m² for this one", "La₂O₂Te ends, before relaxing and in one cell of its face, in La, O at 0.4 Å, Te at 1.3 Å, O at 2.3 Å", "AlGaAs₂ ends, before relaxing and in one cell of its face, in AlAs, GaAs at 2.0 Å", "AlGaAs₂'s indices are on its ordered cell's axes, and its (100) is the (110) face of its parent zincblende"], "other_endings": ["in the same DFT with AlGaAs₂ ending in GaAs, AlAs at 2.0 Å, which ranks 0.02 J/m² behind: valence offset −1.23 eV, conduction offset −2.10 eV, dipole +1.29 eV and work of separation 0.36 J/m² (its joined cell's furthest atom, of Ga, moved 0.65 Å; less sure, for a field in a slab and next to no gap in the joined cell)", "another pair of endings ties with the first, in this ranking or in the potential's alone, so its values could have come first"], "bonding": "shortest distance across 3.13 Å (As–La, the film's atom first); contacts within 1.17 times their covalent radii and 0.7 Å of both atoms' shortest: As–La 3.5 per nm² at 3.13–3.61 Å", "structure": {"cell_A": [[2.056, 6.851, 0.0], [-14.396, 6.851, 0.0], [0.0, 0.0, 57.6]], "symbols": "La O Te O La La O Te O La La O Te O La La O Te O La La O Te O La La O Te O La La O Te O La La O Te O La La O Te O La La O Te O La La O Te O La La O Te O La La O Te O La La O Te O La La O Te O La La O Te O La La O Te O La La O Te O La La O Te O La La O Te O La Ga As Al As Ga As Al As Ga As Al As Ga As Al As Ga As Al As Ga As Al As Ga As Al As Ga As Al As Ga As Al As Ga As Al As Ga As Al As Ga As Al As Ga As Al As Ga As Al As Ga As Al As Ga As Al As Ga As Al As Ga As Al As Ga As Al As Ga As Al As Ga As Al As Ga As Al As Ga As Al As Ga As Al As Ga As Al As Ga As Al As Ga As Al As Ga As Al As Ga As Al As Ga As Al As", "substrate_atoms": 100, "positions_from_the_learned_potential_A": [[-10.28, 7.26, 7.2], [-8.23, 8.26, 7.34], [-10.28, 11.66, 8.26], [-10.28, 7.98, 9.3], [-8.23, 9.15, 9.55], [-10.28, 6.24, 10.94], [-8.23, 7.43, 11.24], [-10.28, 10.55, 12.21], [-10.28, 6.82, 13.19], [-8.23, 7.96, 13.55], [-10.28, 5.06, 14.79], [-12.34, 6.2, 15.15], [-10.28, 9.32, 16.13], [-10.28, 5.59, 17.11], [-12.34, 6.73, 17.47], [-8.23, 10.68, 18.72], [-10.28, 11.82, 19.08], [-10.28, 8.09, 20.06], [-8.22, 11.19, 21.02], [-10.28, 12.38, 21.35], [-8.25, 9.49, 22.76], [-10.29, 10.65, 22.96], [-10.3, 6.91, 23.94], [-8.25, 10.35, 24.94], [-10.3, 11.39, 25.14], [-6.17, 7.26, 7.2], [-4.11, 8.26, 7.34], [-8.23, 4.81, 8.26], [-6.17, 7.98, 9.3], [-4.11, 9.15, 9.55], [-6.17, 6.24, 10.94], [-4.11, 7.43, 11.24], [-6.17, 10.55, 12.21], [-6.17, 6.82, 13.19], [-4.11, 7.96, 13.55], [-6.17, 5.06, 14.79], [-8.23, 6.2, 15.15], [-6.17, 9.32, 16.13], [-6.17, 5.59, 17.11], [-8.23, 6.73, 17.47], [-6.17, 3.83, 18.72], [-8.23, 4.97, 19.08], [-6.17, 8.09, 20.06], [-6.18, 4.36, 21.02], [-8.24, 5.52, 21.38], [-4.12, 9.51, 22.76], [-6.19, 10.64, 23.01], [-6.23, 6.97, 24.04], [-6.16, 3.55, 24.9], [-8.24, 4.42, 25.21], [-0.0, 0.4, 7.2], [-12.34, 8.26, 7.34], [0.0, 4.81, 8.26], [0.0, 1.13, 9.3], [-12.34, 9.15, 9.55], [-12.34, 13.09, 10.94], [-12.34, 7.43, 11.24], [-0.0, 3.7, 12.21], [-12.34, 13.67, 13.19], [-12.34, 7.96, 13.55], [-12.34, 11.91, 14.79], [-0.0, 6.2, 15.15], [0.0, 2.47, 16.13], [-12.34, 12.44, 17.11], [0.0, 6.73, 17.47], [-12.34, 10.68, 18.72], [-0.0, 4.97, 19.08], [0.0, 1.23, 20.06], [-12.34, 11.21, 21.0], [0.0, 5.54, 21.34], [-12.35, 9.5, 22.75], [0.0, 3.81, 22.92], [-0.01, 0.11, 23.87], [-12.35, 10.42, 24.93], [-0.0, 4.64, 25.06], [-2.06, 7.26, 7.2], [-2.06, 1.4, 7.34], [-4.11, 4.81, 8.26], [-2.06, 7.98, 9.3], [-2.06, 2.3, 9.55], [-2.06, 6.24, 10.94], [-0.0, 7.43, 11.24], [-4.11, 3.7, 12.21], [-2.06, 6.82, 13.19], [-2.06, 1.11, 13.55], [-2.06, 5.06, 14.79], [-4.11, 6.2, 15.15], [-4.11, 2.47, 16.13], [-2.06, 5.59, 17.11], [-4.11, 6.73, 17.47], [-2.06, 3.83, 18.72], [-4.11, 4.97, 19.08], [-2.06, 8.09, 20.06], [-2.06, 4.38, 21.01], [-4.12, 5.54, 21.35], [-2.06, 2.66, 22.75], [-4.12, 3.82, 22.95], [-2.1, 7.03, 24.02], [-2.04, 3.59, 24.87], [-4.11, 4.57, 25.12], [-9.79, 9.06, 49.7], [-6.69, 5.38, 50.4], [-6.98, 6.59, 48.27], [-9.29, 7.27, 48.15], [-9.66, 8.68, 46.15], [-6.63, 5.26, 46.19], [-6.97, 6.61, 44.17], [-9.28, 7.29, 44.17], [-9.66, 8.66, 42.18], [-6.63, 5.23, 42.18], [-6.97, 6.61, 40.18], [-9.28, 7.29, 40.18], [-9.66, 8.66, 38.18], [-6.63, 5.23, 38.18], [-6.97, 6.61, 36.18], [-9.28, 7.29, 36.18], [-9.66, 8.66, 34.18], [-6.63, 5.23, 34.18], [-6.95, 6.62, 32.2], [-9.27, 7.28, 32.16], [-9.59, 8.57, 30.09], [-6.63, 5.27, 30.14], [-7.16, 7.04, 28.56], [-9.41, 7.45, 27.84], [-6.08, 10.43, 49.7], [-2.98, 6.75, 50.4], [-3.28, 7.96, 48.27], [-5.59, 8.64, 48.15], [-5.96, 10.05, 46.15], [-2.93, 6.63, 46.19], [-3.27, 7.98, 44.17], [-5.58, 8.66, 44.17], [-5.96, 10.03, 42.18], [-2.92, 6.6, 42.18], [-3.27, 7.98, 40.18], [-5.58, 8.66, 40.18], [-5.96, 10.03, 38.18], [-2.92, 6.6, 38.18], [-3.27, 7.98, 36.18], [-5.58, 8.66, 36.18], [-5.96, 10.03, 34.18], [-2.92, 6.6, 34.18], [-3.29, 8.0, 32.21], [-5.59, 8.69, 32.14], [-5.92, 10.03, 30.09], [-2.96, 6.61, 30.18], [-3.48, 8.31, 28.55], [-5.7, 8.86, 27.89], [-4.44, 4.95, 49.7], [-1.34, 1.27, 50.4], [-1.63, 2.48, 48.27], [-3.94, 3.16, 48.15], [-4.32, 4.57, 46.15], [-1.29, 1.15, 46.19], [-1.63, 2.5, 44.17], [-3.94, 3.18, 44.17], [-4.31, 4.55, 42.18], [-1.28, 1.12, 42.18], [-1.63, 2.5, 40.18], [-3.94, 3.18, 40.18], [-4.31, 4.55, 38.18], [-1.28, 1.12, 38.18], [-1.63, 2.5, 36.18], [-3.94, 3.18, 36.18], [-4.31, 4.55, 34.18], [-1.28, 1.12, 34.18], [-1.64, 2.51, 32.22], [-3.95, 3.19, 32.15], [-4.33, 4.55, 30.14], [-1.26, 1.08, 30.24], [-1.77, 2.78, 28.66], [-4.01, 3.25, 28.04], [-0.74, 6.32, 49.7], [-12.03, 9.49, 50.4], [-12.33, 10.7, 48.27], [-0.24, 4.53, 48.15], [-0.61, 5.94, 46.15], [-11.98, 9.37, 46.19], [-12.32, 10.72, 44.17], [-0.24, 4.55, 44.17], [-0.61, 5.92, 42.18], [-11.97, 9.34, 42.18], [-12.32, 10.72, 40.18], [-0.24, 4.55, 40.18], [-0.61, 5.92, 38.18], [-11.97, 9.34, 38.18], [-12.32, 10.72, 36.18], [-0.24, 4.55, 36.18], [-0.61, 5.92, 34.18], [-11.97, 9.34, 34.18], [-12.3, 10.7, 32.2], [-0.23, 4.54, 32.18], [-0.64, 5.94, 30.23], [-11.91, 9.27, 30.21], [-12.41, 11.02, 28.68], [-0.31, 4.63, 28.17], [-13.49, 7.69, 49.7], [-8.33, 10.86, 50.4], [-10.68, 5.22, 48.27], [-10.94, 12.75, 48.15], [-13.36, 7.31, 46.15], [-8.28, 10.74, 46.19], [-10.67, 5.24, 44.17], [-10.93, 12.77, 44.17], [-13.36, 7.29, 42.18], [-8.27, 10.71, 42.18], [-10.67, 5.24, 40.18], [-10.93, 12.77, 40.18], [-13.36, 7.29, 38.18], [-8.27, 10.71, 38.18], [-10.67, 5.24, 36.18], [-10.93, 12.77, 36.18], [-13.36, 7.29, 34.18], [-8.27, 10.71, 34.18], [-10.65, 5.23, 32.2], [-10.91, 12.75, 32.17], [-13.34, 7.26, 30.17], [-8.25, 10.68, 30.18], [-10.79, 5.62, 28.66], [-11.02, 12.89, 28.0]], "relaxed_positions_A": [[-10.28, 7.26, 7.2], [-8.23, 8.26, 7.34], [-10.28, 11.66, 8.26], [-10.28, 7.98, 9.3], [-8.23, 9.15, 9.55], [-10.28, 6.24, 10.94], [-8.23, 7.43, 11.24], [-10.28, 10.55, 12.21], [-10.28, 6.82, 13.19], [-8.23, 7.96, 13.55], [-10.28, 5.06, 14.79], [-12.34, 6.2, 15.15], [-10.28, 9.32, 16.13], [-10.28, 5.59, 17.11], [-12.34, 6.73, 17.47], [-8.23, 10.68, 18.72], [-10.28, 11.82, 19.08], [-10.28, 8.09, 20.06], [-8.22, 11.19, 21.04], [-10.29, 12.38, 21.35], [-8.24, 9.48, 22.77], [-10.29, 10.64, 22.99], [-10.28, 6.92, 23.98], [-8.26, 10.35, 25.0], [-10.3, 11.38, 25.13], [-6.17, 7.26, 7.2], [-4.11, 8.26, 7.34], [-8.23, 4.81, 8.26], [-6.17, 7.98, 9.3], [-4.11, 9.15, 9.55], [-6.17, 6.24, 10.94], [-4.11, 7.43, 11.24], [-6.17, 10.55, 12.21], [-6.17, 6.82, 13.19], [-4.11, 7.96, 13.55], [-6.17, 5.06, 14.79], [-8.23, 6.2, 15.15], [-6.17, 9.32, 16.13], [-6.17, 5.59, 17.11], [-8.23, 6.73, 17.47], [-6.17, 3.83, 18.72], [-8.23, 4.97, 19.08], [-6.17, 8.09, 20.06], [-6.18, 4.37, 21.05], [-8.24, 5.52, 21.38], [-4.11, 9.49, 22.76], [-6.19, 10.64, 23.03], [-6.23, 6.98, 24.15], [-6.15, 3.51, 24.94], [-8.23, 4.41, 25.2], [-0.0, 0.4, 7.2], [-12.34, 8.26, 7.34], [0.0, 4.81, 8.26], [0.0, 1.13, 9.3], [-12.34, 9.15, 9.55], [-12.34, 13.09, 10.94], [-12.34, 7.43, 11.24], [0.0, 3.7, 12.21], [-12.34, 13.67, 13.19], [-12.34, 7.96, 13.55], [-12.34, 11.91, 14.79], [0.0, 6.2, 15.15], [0.0, 2.47, 16.13], [-12.34, 12.44, 17.11], [0.0, 6.73, 17.47], [-12.34, 10.68, 18.72], [0.0, 4.97, 19.08], [0.0, 1.23, 20.06], [-12.34, 11.2, 21.03], [0.01, 5.54, 21.34], [-12.35, 9.49, 22.75], [0.01, 3.79, 22.94], [0.0, 0.11, 23.91], [-12.35, 10.4, 25.0], [-0.0, 4.62, 25.06], [-2.06, 7.26, 7.2], [-2.06, 1.4, 7.34], [-4.11, 4.81, 8.26], [-2.06, 7.98, 9.3], [-2.06, 2.3, 9.55], [-2.06, 6.24, 10.94], [-0.0, 7.43, 11.24], [-4.11, 3.7, 12.21], [-2.06, 6.82, 13.19], [-2.06, 1.11, 13.55], [-2.06, 5.06, 14.79], [-4.11, 6.2, 15.15], [-4.11, 2.47, 16.13], [-2.06, 5.59, 17.11], [-4.11, 6.73, 17.47], [-2.06, 3.83, 18.72], [-4.11, 4.97, 19.08], [-2.06, 8.09, 20.06], [-2.06, 4.38, 21.03], [-4.11, 5.54, 21.35], [-2.05, 2.64, 22.74], [-4.11, 3.81, 22.97], [-2.1, 7.03, 24.07], [-2.03, 3.56, 24.92], [-4.11, 4.54, 25.12], [-9.77, 9.05, 49.7], [-6.67, 5.38, 50.39], [-6.97, 6.58, 48.26], [-9.28, 7.27, 48.15], [-9.65, 8.67, 46.15], [-6.62, 5.26, 46.19], [-6.96, 6.6, 44.17], [-9.27, 7.28, 44.17], [-9.64, 8.65, 42.17], [-6.61, 5.23, 42.17], [-6.96, 6.6, 40.17], [-9.27, 7.28, 40.17], [-9.64, 8.65, 38.17], [-6.61, 5.23, 38.17], [-6.96, 6.6, 36.17], [-9.27, 7.28, 36.17], [-9.64, 8.65, 34.17], [-6.61, 5.23, 34.17], [-6.96, 6.61, 32.17], [-9.28, 7.29, 32.16], [-9.56, 8.55, 30.04], [-6.64, 5.29, 30.11], [-7.15, 7.05, 28.46], [-9.41, 7.45, 27.78], [-6.07, 10.42, 49.7], [-2.97, 6.75, 50.39], [-3.27, 7.95, 48.26], [-5.58, 8.64, 48.15], [-5.95, 10.04, 46.15], [-2.92, 6.63, 46.19], [-3.26, 7.97, 44.17], [-5.57, 8.65, 44.17], [-5.94, 10.02, 42.17], [-2.91, 6.6, 42.17], [-3.26, 7.97, 40.17], [-5.57, 8.65, 40.17], [-5.94, 10.02, 38.17], [-2.91, 6.6, 38.17], [-3.26, 7.97, 36.17], [-5.57, 8.65, 36.17], [-5.94, 10.02, 34.17], [-2.91, 6.6, 34.17], [-3.29, 7.99, 32.19], [-5.59, 8.69, 32.14], [-5.91, 10.02, 30.06], [-2.95, 6.62, 30.17], [-3.45, 8.31, 28.5], [-5.68, 8.88, 27.87], [-4.43, 4.94, 49.7], [-1.33, 1.26, 50.39], [-1.62, 2.47, 48.26], [-3.93, 3.16, 48.15], [-4.3, 4.56, 46.15], [-1.27, 1.15, 46.19], [-1.61, 2.49, 44.17], [-3.92, 3.17, 44.17], [-4.3, 4.54, 42.17], [-1.27, 1.11, 42.17], [-1.61, 2.49, 40.17], [-3.92, 3.17, 40.17], [-4.3, 4.54, 38.17], [-1.27, 1.11, 38.17], [-1.61, 2.49, 36.17], [-3.92, 3.17, 36.17], [-4.3, 4.54, 34.17], [-1.27, 1.11, 34.17], [-1.63, 2.5, 32.2], [-3.95, 3.2, 32.16], [-4.33, 4.56, 30.14], [-1.24, 1.07, 30.22], [-1.75, 2.77, 28.61], [-4.0, 3.28, 28.07], [-0.72, 6.31, 49.7], [-12.02, 9.49, 50.39], [-12.32, 10.7, 48.26], [-0.23, 4.53, 48.15], [-0.6, 5.93, 46.15], [-11.97, 9.37, 46.19], [-12.31, 10.71, 44.17], [-0.22, 4.54, 44.17], [-0.6, 5.91, 42.17], [-11.96, 9.34, 42.17], [-12.31, 10.71, 40.17], [-0.22, 4.54, 40.17], [-0.6, 5.91, 38.17], [-11.96, 9.34, 38.17], [-12.31, 10.71, 36.17], [-0.22, 4.54, 36.17], [-0.6, 5.91, 34.17], [-11.96, 9.34, 34.17], [-12.29, 10.69, 32.17], [-0.23, 4.54, 32.19], [-0.63, 5.93, 30.22], [-11.89, 9.26, 30.19], [-12.41, 11.01, 28.62], [-0.31, 4.64, 28.18], [-13.47, 7.68, 49.7], [-8.32, 10.86, 50.39], [-10.67, 5.21, 48.26], [-10.92, 12.75, 48.15], [-13.35, 7.3, 46.15], [-8.27, 10.74, 46.19], [-10.66, 5.23, 44.17], [-10.92, 12.76, 44.17], [-13.35, 7.28, 42.17], [-8.26, 10.71, 42.17], [-10.66, 5.23, 40.17], [-10.92, 12.76, 40.17], [-13.35, 7.28, 38.17], [-8.26, 10.71, 38.17], [-10.66, 5.23, 36.17], [-10.92, 12.76, 36.17], [-13.35, 7.28, 34.17], [-8.26, 10.71, 34.17], [-10.64, 5.22, 32.17], [-10.91, 12.75, 32.18], [-13.31, 7.22, 30.14], [-8.24, 10.69, 30.16], [-10.79, 5.64, 28.61], [-11.03, 12.89, 27.98]], "largest_force_eV_per_A": 0.043}, "notes_on_the_results": {"known_limit": "Under AlGaAs₂(100), the ordered cell's planes have unlike shares of its two mixed elements, where a random alloy's are alike. So the bare levels and the values there belong to that ordering and ending, and needn't be the alloy's. Our DFT code often warns that a k-mesh, which is shifted off Γ, lacks the crystal's symmetry. For 107 bulk crystals with that warning, the HSE06 gaps were within 0.1 eV of VASP's. Its effect on the slabs is untested.", "warnings": ["The slab of La₂O₂Te carries a field, by which its levels are put 0.16 eV higher at the interface than in its middle. The values are less sure for that.", "The joined cell has next to no gap in r²SCAN, so the offsets depend on how the states there are filled."]}, "run_times": ["structure search with the learned potential PET-MAD and D3 (220 atoms): 477 s on 16 vCPUs (AMD EPYC).", "r²SCAN+rVV10 potentials and edges of a bulk crystal in our DFT code, 2 runs (4 to 5 atoms): 6 to 7 s each on 16 vCPUs (AMD EPYC, Intel Xeon).", "HSE06 band edges of a bulk crystal in our DFT code, 2 runs (4 to 5 atoms): 9 to 17 s each on 16 vCPUs (AMD EPYC, Intel Xeon).", "r²SCAN+rVV10 relaxation of a slab in our DFT code, 5 runs (100 to 220 atoms): 112 to 1,016 s each on 16 vCPUs (AMD EPYC, Intel Xeon).", "r²SCAN+rVV10 single point of a slab in our DFT code, 5 runs (100 to 220 atoms): 63 to 800 s each on 16 vCPUs (AMD EPYC, Intel Xeon)."]}